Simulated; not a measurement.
{"formula": "Lu5Y11O24", "space_group": "P1", "property": "elastic stiffness", "method": {"name": "r²SCAN, from the stresses under strains of about 1% with the atoms relaxed, at 0 K", "program": "dft", "known_error": "In our tests of r²SCAN on semiconductors and insulators without moments, the bulk modulus was typically 6% from the measured one (167 crystals), and the shear modulus 4%, mostly too high (57)."}, "notes": ["The constants are the independent ones, in Voigt's notation, with x along a and y in the plane of a and b.", "The first three moduli are a polycrystal's, as Hill's means of Reuss's and Voigt's bounds, and they give the sound speeds and the Debye temperature. The hydrostatic bulk modulus is a single crystal's, in the limit of zero pressure. The minimum conductivity is Cahill's estimate of what vibrations alone would carry in the same solid fully disordered, at high temperature, and isn't the crystal's.", "An elastically stable crystal can still have unstable vibrations.", "The remaining notes are on the crystal's structure and ground state.", "The gap in r²SCAN is typically 20 to 30% too narrow, by our tests."], "values": {"bulk_modulus_GPa": 154, "shear_modulus_GPa": 68.6, "young_modulus_GPa": 179, "poisson_ratio": 0.31, "elastically_stable": true, "elastic_constants_GPa": {"C11": 255, "C12": 103, "C13": 102, "C22": 249, "C23": 109, "C33": 251, "C44": 71.1, "C55": 64.2, "C66": 64.2, "C14": 0.0, "C15": -0.4, "C16": -0.4, "C24": -0.4, "C25": -0.2, "C26": -8.8, "C34": 1.4, "C35": 0.8, "C36": 9.8, "C45": 9.6, "C46": 0.5, "C56": 0.5}, "density_g_per_cm3": 6.36, "hydrostatic_bulk_modulus_GPa": 154, "bulk_modulus_bounds_GPa": [154, 154], "shear_modulus_bounds_GPa": [67.9, 69.3], "universal_anisotropy_index": 0.1, "bulk_over_shear_modulus": 2.24, "young_moduli_along_x_y_z_GPa": [197, 183, 185], "linear_compressibilities_along_x_y_z_per_TPa": [2.18, 2.17, 2.16], "longitudinal_sound_speed_km_per_s": 6.21, "transverse_sound_speed_km_per_s": 3.28, "mean_sound_speed_km_per_s": 3.67, "debye_temperature_K": 447, "minimum_lattice_thermal_conductivity_W_per_m_K": 1.2}, "structure": {"cell": {"a": 9.115, "b": 9.115, "c": 9.115, "alpha": 109.45, "beta": 109.45, "gamma": 109.4}, "sites": [["Lu", "1a", 0, 0, 0], ["Lu", "1a", 0.0328, 0.2825, 0.8169], ["Lu", "1a", 0.2815, 0.8155, 0.0325], ["Lu", "1a", 0.4669, 0.7828, 0.7516], ["Lu", "1a", 0.5298, 0.2812, 0.3147], ["Y", "1a", 0.2167, 0.2501, 0.5328], ["Y", "1a", 0.2493, 0.5306, 0.283], ["Y", "1a", 0.2503, 0.0333, 0.7861], ["Y", "1a", 0.4978, 0.5647, 0.0641], ["Y", "1a", 0.4998, 0.0636, 0.5643], ["Y", "1a", 0.717, 0.7511, 0.5342], ["Y", "1a", 0.7473, 0.0324, 0.2807], ["Y", "1a", 0.7506, 0.5329, 0.7824], ["Y", "1a", 0.782, 0.3127, 0.0326], ["Y", "1a", 0.9677, 0.7827, 0.2491], ["Y", "1a", 0.9994, 0.5007, 0.5035], ["O", "1a", 0.0117, 0.2587, 0.0535], ["O", "1a", 0.0208, 0.5737, 0.2941], ["O", "1a", 0.0229, 0.763, 0.0204], ["O", "1a", 0.2082, 0.7625, 0.7557], ["O", "1a", 0.2177, 0.9899, 0.513], ["O", "1a", 0.2339, 0.5641, 0.0402], ["O", "1a", 0.2641, 0.5053, 0.5282], ["O", "1a", 0.2806, 0.0761, 0.058], ["O", "1a", 0.2895, 0.3028, 0.8152], ["O", "1a", 0.477, 0.486, 0.2706], ["O", "1a", 0.4789, 0.3035, 0.5402], ["O", "1a", 0.4873, 0.8014, 0.512], ["O", "1a", 0.5052, 0.0184, 0.3097], ["O", "1a", 0.5179, 0.7932, 0.0088], ["O", "1a", 0.5205, 0.0599, 0.8253], ["O", "1a", 0.7062, 0.52, 0.0094], ["O", "1a", 0.7186, 0.7767, 0.7992], ["O", "1a", 0.7342, 0.262, 0.2416], ["O", "1a", 0.7602, 0.8047, 0.3249], ["O", "1a", 0.7842, 0.2921, 0.7715], ["O", "1a", 0.7892, 0.5424, 0.5531], ["O", "1a", 0.9763, 0.27, 0.5562], ["O", "1a", 0.9788, 0.0036, 0.7436], ["O", "1a", 0.9885, 0.0451, 0.2478]], "relaxed_in": "r²SCAN", "starting_structure": "a guess, made by putting other elements into another crystal's structure, and relaxing or resizing it with learned potentials"}, "ground_state": {"method": "r²SCAN", "program": "dft", "energy_above_hull_meV_per_atom": 2, "magnetic_order": "none"}, "run_times": {"this_property": ["r²SCAN relaxation in a fixed cell for the elastic constants, 13 runs (40 atoms, 48 k-points): from 80 s (3 steps) to 2.0 min (4 steps) on 16 vCPUs (AMD EPYC), summing to 22 min."]}}